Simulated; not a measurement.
{"property": "how strain changes a point defect's energies", "host": "rutile GeO2", "formula": "GeO2", "defect": "a vacancy of Ge paired with an interstitial H", "symbol": "v_Ge–H_i", "method": "Plane-wave PAW DFT, in a supercell of 144 sites with one k-point away from Γ, Gaussian smearing of 0.01 eV and no symmetry, at 0 K and without vibrations, dispersion or spin–orbit coupling. Each charge starts from its own lowest site, structure and spin, which a search of many sites, rebonded shapes and random moves had found in r²SCAN and HSE06, without strain and with an older build. HSE06 relaxed the atoms to 0.005 eV/Å without strain, and to 0.01 at each strain of the series. DD-r²SCAN, r²SCAN and HSEsol each moved the atoms again, without strain. Each method has its own lattice and elastic constants, and its cutoff's middle is 510 eV in HSE06, 570 eV in DD-r²SCAN, 570 eV in r²SCAN and 570 eV in HSEsol. DD-r²SCAN is a dielectric-dependent global hybrid on r²SCAN, whose 24.9% of exact exchange is the inverse of r²SCAN's optical permittivity. G₀W₀ gives only the slope of the host's gap, on r²SCAN's orbitals and lattice and among 4×4×4 k-points, and warned that its gap or screening isn't converged. Each relaxed cell was searched for lower electronic states, with an open shell's net spin held. A strained one starts from the unstrained structure and magnetic order, so another form may come lower under strain. Dipoles come from the stress less the perfect supercell's, averaged over the defect's own symmetry. Charged formation energies have Kumagai and Oba's correction, with r²SCAN's static permittivity and its slope in the strain. Their dipoles take the band edge's own slope, in place of the program's estimated offset.", "known_error": "Against measurements, and as a share of their mean size, HSE06 missed the volumes of 12 dopants in Si, Ge, GaAs and diamond by 20% on average, the pressure shifts of 16 levels in Si, Ge, GaAs and InP by 19%, and the traceless dipoles of 6 defects in Si and diamond by 26%, with every clear sign right. Most of those levels' shifts are largely the band's own. No other host was checked, and so no oxide or nitride.", "definitions": "Strain and stress are positive in tension. The conventional cell's a lies along x and its b in the plane of x and y, and tensors are listed as xx, yy, zz, yz, xz and xy. The elastic dipole is minus the formation energy's slope in the strain, with the atoms' chemical potentials fixed. The relaxation volume is that energy's slope in the pressure, where 1 Å³ is 6.24 meV/GPa. It's the crystal's change of volume at a fixed number of sites. An atom's listed neighbours are only its nearest, and may leave out bonds that are over about a tenth longer. So these volumes and the series leave out the new site that a vacancy's atom may take elsewhere, which its formation volume and enthalpy would include. A charged defect's values depend on where its electrons go, and have the Fermi level tied to the valence band's top unless they name the conduction band. Where a strain splits either edge, dipoles and slopes take its mean, while the series takes the highest valence state and the lowest conduction one. Under biaxial strain the crystal is a film on the named plane with a free face, and under uniaxial stress a bar along the named direction with free sides, both by linear elasticity. Slopes are for the printed orientation under each equivalent plane or direction. The series takes at each sign the one that lowers the energy most, as if the defect could turn. Each charge is oriented and turned by itself, so the difference of two charges' printed slopes needn't be a level's. The values hold only for the printed form and its copies under the host's symmetry. Any form on an unlike site or along an unlike bond wasn't strained, though it can lie close in energy and have slopes of the other sign.", "notes": ["By the search it can also take the charge 0 and +1, at which it wasn't strained.", "All the methods share a supercell and k-point that needn't have the host's symmetry. Where an unpaired electron has nearly equal orbitals to choose from, that can pick one or turn the dipole.", "r²SCAN has no value for the charge -2, since its spin was shared out differently."], "host_crystal": {"space_group": "P4_2/mnm", "a_b_c_Å": {"HSE06": [4.408, 4.408, 2.861], "DD-r²SCAN": [4.369, 4.369, 2.844], "r²SCAN": [4.412, 4.412, 2.87], "HSEsol": [4.372, 4.372, 2.849]}, "volume_per_atom_Å3": {"HSE06": 9.27, "DD-r²SCAN": 9.05, "r²SCAN": 9.31, "HSEsol": 9.08}, "bulk_modulus_GPa": {"HSE06": 244, "DD-r²SCAN": 274, "r²SCAN": 241, "HSEsol": 263}, "elastic_constants_in_HSE06_GPa": {"C11": 330, "C12": 179, "C13": 183, "C33": 603, "C44": 158, "C66": 261}, "band_gap_eV": {"HSE06": 3.85, "DD-r²SCAN": 5.43, "r²SCAN": 2.5, "HSEsol": 4.06}, "gap_under_pressure_meV_per_GPa": {"HSE06": 52.8, "DD-r²SCAN": 52.1, "r²SCAN": 51.4, "HSEsol": 51.9, "G₀W₀": 64.3}, "dipole_to_add_per_unit_charge_for_the_conduction_band_in_HSE06_eV": [11.6, 11.6, 20.1, 0.0, 0.0, 0.0]}, "states": [{"charge": -2, "net_spin_μB": 1, "structure_in_HSE06": {"point_group_within_0.04_Å": "1", "in_words": "One H lies between the sites, with 1 O at 0.98 Å. A site of Ge, which in the perfect crystal has 6 neighbours at a mean 1.88 Å, is empty, with 6 O at 1.93 to 1.99 Å from its middle. The largest moments, in μB, are 0.84 on O.", "nearest_atoms_Å": ["H 0.31 0.29 0.29", "O 0.59 0.60 1.17", "O -1.18 -1.20 -1.76", "O 0.61 0.63 -1.77", "O -1.21 -1.19 1.22", "O 1.11 -1.70 -0.29", "O -1.72 1.11 -0.29"]}, "Bader_charges_and_volumes_in_HSE06": "H +0.68 e and 1.5 Å³; the perfect host's Ge +2.64 e and 5.9 Å³; the perfect host's O -1.32 e and 11.0 Å³", "elastic_dipole_eV": {"HSE06": [11.1, 10.8, 2.4, -2.9, -2.3, 1.2], "DD-r²SCAN": [12.1, 11.0, 2.0, -3.6, -2.1, 1.8], "HSEsol": [11.4, 9.8, 1.4, -3.8, -1.8, 1.3]}, "relaxation_volume_Å3": {"HSE06": 6.4, "DD-r²SCAN": 5.8, "HSEsol": 5.5}, "relaxation_volume_with_the_Fermi_level_at_the_conduction_band_Å3": {"HSE06": -10.5, "DD-r²SCAN": -10.9, "HSEsol": -11.1}, "slopes_of_the_formation_energy": {"meV_per_%_of_biaxial_strain": {"(0 0 1)": {"HSE06": -205, "DD-r²SCAN": -218, "HSEsol": -203}}, "meV_per_%_of_strain_under_uniaxial_stress": {"[1 0 0]": {"HSE06": -59, "DD-r²SCAN": -65, "HSEsol": -64}, "[0 1 0]": {"HSE06": -54, "DD-r²SCAN": -49, "HSEsol": -41}}}}, {"charge": -3, "net_spin_μB": 0, "structure_in_HSE06": {"point_group_within_0.1_Å": "m", "in_words": "One H lies between the sites, with 1 O at 0.98 Å. A site of Ge, which in the perfect crystal has 6 neighbours at a mean 1.88 Å, is empty, with 6 O at 1.93 to 2.00 Å from its middle.", "nearest_atoms_Å": ["H 0.30 0.30 0.28", "O 0.60 0.60 1.17", "O 0.62 0.62 -1.75", "O -1.20 -1.20 1.23", "O -1.20 -1.20 -1.79", "O 1.12 -1.70 -0.28", "O -1.71 1.12 -0.28"]}, "Bader_charges_and_volumes_in_HSE06": "H +0.68 e and 1.4 Å³", "elastic_dipole_eV": {"HSE06": [13.3, 13.3, 5.0, -1.4, -1.4, -1.4], "DD-r²SCAN": [13.7, 13.7, 4.5, -1.5, -1.5, -1.0], "r²SCAN": [12.6, 12.6, 4.3, -1.4, -1.4, -1.4], "HSEsol": [12.9, 12.9, 3.6, -1.4, -1.4, -1.2]}, "relaxation_volume_Å3": {"HSE06": 7.9, "DD-r²SCAN": 7.1, "r²SCAN": 7.5, "HSEsol": 6.9}, "relaxation_volume_with_the_Fermi_level_at_the_conduction_band_Å3": {"HSE06": -17.4, "DD-r²SCAN": -17.9, "r²SCAN": -17.1, "HSEsol": -18.0}, "slopes_of_the_formation_energy": {"meV_per_%_of_biaxial_strain": {"(0 0 1)": {"HSE06": -235, "DD-r²SCAN": -247, "r²SCAN": -226, "HSEsol": -236}}, "meV_per_%_of_strain_under_uniaxial_stress": {"[1 0 0], [0 1 0]": {"HSE06": -64, "DD-r²SCAN": -65, "r²SCAN": -60, "HSEsol": -62}}}}], "levels": [{"transition": "(-2/-3)", "above_the_valence_band_eV": {"HSE06": 1.74, "DD-r²SCAN": 2.49, "HSEsol": 1.68}, "growth_of_its_distance_from_the_valence_band_meV_per_GPa": {"HSE06": 10, "DD-r²SCAN": 8, "HSEsol": 9}, "growth_of_its_distance_from_the_conduction_band_meV_per_GPa": {"HSE06": 43, "DD-r²SCAN": 44, "HSEsol": 43}}], "agreement_of_the_methods": "Each of the defect's volumes and slopes has 3 to 4 methods. Of the 11 that aren't close to zero, they agree on every sign, and their range is a median 8% of the largest size. They agree on the order of the charges' volumes.", "series_in_HSE06": {"hydrostatic_pressure": {"volume_change_%": [-1.5, 0.0, 1.5], "pressure_GPa": [3.84, 0.0, -3.49], "band_gap_eV": [4.052, 3.854, 3.665], "charge_-2": {"change_in_formation_energy_meV": [138, 0, -156], "mean_distance_from_H_to_its_1_nearest_O_Å": [0.981, 0.981, 0.98], "mean_distance_from_an_empty_site_of_Ge_to_its_neighbours_Å": [1.945, 1.966, 1.994]}, "charge_-3": {"change_in_formation_energy_meV": [175, 0, -189], "mean_distance_from_H_to_its_1_nearest_O_Å": [0.984, 0.983, 0.982], "mean_distance_from_an_empty_site_of_Ge_to_its_neighbours_Å": [1.954, 1.974, 1.994]}, "(-2/-3)_above_the_valence_band_eV": [1.775, 1.738, 1.706]}, "biaxial_strain_on_(0 0 1)": {"strain_%": [-2.0, -1.0, 0.0, 1.0, 2.0], "stress_GPa": [-8.97, -4.23, 0.0, 3.73, 6.98], "volume_change_per_unit_strain": 1.39, "band_gap_eV": [4.126, 3.977, 3.854, 3.756, 3.685], "rise_of_the_valence_top_beyond_its_mean_slope_meV": [-15, -4, 0, -4, -15], "charge_-2": {"change_in_formation_energy_meV": [391, 203, 0, -214, -437], "mean_distance_from_H_to_its_1_nearest_O_Å": [0.986, 0.981, 0.981, 0.98, 0.98], "mean_distance_from_an_empty_site_of_Ge_to_its_neighbours_Å": [1.942, 1.951, 1.966, 1.987, 2.001]}, "charge_-3": {"change_in_formation_energy_meV": [459, 236, 0, -245, -495], "mean_distance_from_H_to_its_1_nearest_O_Å": [0.983, 0.983, 0.983, 0.983, 0.983], "mean_distance_from_an_empty_site_of_Ge_to_its_neighbours_Å": [1.945, 1.96, 1.974, 1.987, 1.999]}, "(-2/-3)_above_the_valence_band_eV": [1.806, 1.771, 1.738, 1.707, 1.68]}, "uniaxial_stress_along_[1 0 0]_unless_another_is_named": {"strain_%": [-1.0, 0.0, 1.0], "stress_GPa": [-2.19, 0.0, 2.19], "volume_change_per_unit_strain": 0.38, "band_gap_eV": [3.891, 3.854, 3.829], "rise_of_the_valence_top_beyond_its_mean_slope_meV": [-7, 0, -6], "charge_-2": {"direction": ["[0 1 0]", null, "[1 0 0]"], "change_in_formation_energy_meV": [58, 0, -58], "mean_distance_from_H_to_its_1_nearest_O_Å": [0.981, 0.981, 0.981], "mean_distance_from_an_empty_site_of_Ge_to_its_neighbours_Å": [1.97, 1.966, 1.978]}, "charge_-3": {"change_in_formation_energy_meV": [83, 0, -52], "mean_distance_from_H_to_its_1_nearest_O_Å": [0.983, 0.983, 0.983], "mean_distance_from_an_empty_site_of_Ge_to_its_neighbours_Å": [1.971, 1.974, 1.978]}, "(-2/-3)_above_the_valence_band_eV": [1.763, 1.738, 1.745]}}, "run_times": ["HSE06 relaxation and search for lower states of the perfect supercell, in the DFT code (144 atoms): 21 s on one H200.", "HSE06 relaxation and search for lower states, in the DFT code, 2 runs (144 atoms): 24 to 44 s each on one H200.", "HSE06 relaxations and searches for lower states under strain of the perfect supercell, in the DFT code, 3 runs (144 atoms): 35 to 42 s each on one H200.", "HSE06 relaxations and searches for lower states under strain of the perfect supercell, in the DFT code (144 atoms): 75 s on one H100.", "HSE06 relaxations and searches for lower states under strain, in the DFT code, 2 runs (144 atoms): 155 to 321 s each on one H200.", "DD-r²SCAN relaxation and search for lower states of the perfect supercell, in the DFT code (144 atoms): 28 s on one H200.", "DD-r²SCAN relaxation and search for lower states, in the DFT code, 2 runs (144 atoms): 34 to 84 s each on one H200.", "r²SCAN relaxation and search for lower states of the perfect supercell, in the DFT code (144 atoms): 155 s on 8 vCPUs (Intel Xeon).", "r²SCAN relaxation and search for lower states, in the DFT code, 2 runs (144 atoms): 98 to 377 s each on 8 vCPUs (AMD EPYC).", "HSEsol relaxation and search for lower states of the perfect supercell, in the DFT code (144 atoms): 31 s on one H200.", "HSEsol relaxation and search for lower states, in the DFT code, 2 runs (144 atoms): 44 to 75 s each on one H200."]}